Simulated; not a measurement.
{"formula": "BaY5Ag6", "space_group": "Cmmm", "property": "Bader charges", "method": {"name": "r²SCAN, with Bader's analysis of the density", "program": "our DFT code", "known_error": "In our tests on over 100 crystals, our DFT code's and VASP's mean charges of an element differed by 0.01 e in the median, and by about 0.3 e at most, in perchlorates, where our DFT code's match a calculation with all the electrons."}, "notes": ["Sites are numbered by element in the order of the structure's list, and are given only where an element's atoms differ by 0.05 e or more.", "A Bader charge is not an oxidation state: in a salt it's usually smaller, and in an alloy it also counts how the atoms share the space.", "Our own script averages the atoms' charges, and gives any maximum of the density on a bond between two like atoms of a non-metal or metalloid to those atoms.", "Electrons between the atoms, as in an electride, count as an atom's unless the density has a maximum there."], "values": {"mean_charges_e": {"Ba": 1.05, "Y": 1.58, "Ag": -1.49}, "charges_of_unlike_sites_e": {"Y1": 1.56, "Y2": 1.55, "Y3": 1.62}, "mean_basin_volumes_Å3": {"Ba": 26.3, "Y": 17.9, "Ag": 31.1}}, "structure": {"cell": {"a": 5.2, "b": 15.708, "c": 7.406}, "sites": [["Ba", "2a", 0, 0, 0], ["Y", "2d", 0, 0, 0.5], ["Y", "4i", 0, 0.3302, 0], ["Y", "4j", 0, 0.335, 0.5], ["Ag", "4l", 0, 0.5, 0.2799], ["Ag", "8n", 0, 0.1766, 0.2634]], "relaxed_in": "r²SCAN", "starting_structure": "a guess, made by putting other elements into a known structure and scaling its cell"}, "ground_state": {"method": "r²SCAN", "program": "our DFT code", "energy_above_hull_meV_per_atom": 61, "magnetic_order": "none"}, "run_times": {"this_property": ["Our DFT code, r²SCAN single point with Bader charges (12 atoms, 320 k-points): 14 s on 16 vCPUs (Intel Xeon)."]}}